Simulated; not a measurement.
{"formula": "LiBaIn", "space_group": "I4/mmm", "property": "plasma frequency and Fermi velocity", "method": {"name": "r²SCAN", "program": "The DFT code and BoltzTraP2 26.3.1", "known_error": "In our tests on 28 metals, its plasma frequencies missed the measured ones by 13% in the median and were mostly too high, most of all in the magnets Fe and FeSn, at 1.7 and 2.6 times the measured."}, "notes": ["BoltzTraP2 interpolated the bands from 264 irreducible k-points. The sums over the Fermi surface are at 300 K, without spin–orbit coupling. The plasma frequency is Drude's, unscreened. All electrons are taken to have one mean free path λ, which isn't calculated. Correlations that make electrons heavier are left out."], "caution": "The crystal's structure or ground state is in some doubt; see the notes after the results.", "values": {"plasma_frequency_eV": 2.13, "rms_fermi_velocity_1e5_m_per_s": 3.4, "resistivity_times_mean_free_path_1e-16_ohm_m2": 42.6, "lowest_plasma_frequency_eV": 0.71, "highest_plasma_frequency_eV": 2.56, "resistivity_times_mean_free_path_along_best_axis_1e-16_ohm_m2": 29.8, "resistivity_times_mean_free_path_along_worst_axis_1e-16_ohm_m2": 312}, "structure": {"cell": {"a": 5.085, "c": 15.594}, "sites": [["Li", "4c", 0, 0.5, 0], ["Ba", "4e", 0, 0, 0.171], ["In", "4e", 0, 0, 0.4059]], "relaxed_in": "r²SCAN", "starting_structure": "a guess, made by putting other elements into another crystal's structure, and relaxing or resizing it with learned potentials"}, "ground_state": {"method": "r²SCAN", "program": "dft", "energy_above_hull_meV_per_atom": 0, "magnetic_order": "none"}, "notes_on_the_results": {"notes": ["The plasma frequency is 2.56 eV in the ab plane and 0.71 along c, with a root mean square of 2.13. On their own k-mesh, these sums have 0.50 states per eV and atom at the Fermi level.", "The resistivity times λ is 29.8 × 10⁻¹⁶ Ω m² in the ab plane and 312 along c, with a harmonic mean of 42.6.", "The remaining notes are on the crystal's structure and ground state.", "Learned potentials relaxed some other structures of this formula and put them higher, and DFT didn't calculate them, so one may still be lower."]}, "run_times": {"this_property": ["r²SCAN single point with band energies, 2 runs (6 atoms, 243 k-points): 21 s (bands at 46 k-points) and 21 s (bands at 100 k-points) on 4 vCPUs (Intel Xeon).", "r²SCAN single point with band energies, 3 runs (6 atoms, 243 k-points): from 10 s (bands at 320 k-points) to 14 s (bands at 264 k-points) on 16 vCPUs (Intel Xeon), summing to 35 s.", "BoltzTraP2, band interpolation and Boltzmann transport, 3 runs (6 atoms, 5 bands): from 4 s (46 irreducible k-points) to 4 s (264 irreducible k-points) on 4 vCPUs (AMD EPYC), summing to 12 s.", "Together these used 13 vCPU-minutes."]}}